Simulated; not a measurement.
{"property": "nucleation of a metal on a surface: a small cluster, flat against heaped", "metal": "Cu", "atoms": 4, "substrate": "W(110)", "series": ["Cu clusters on W(110), by the number of atoms", "Clusters of 4 atoms on W(110), by the metal", "Clusters of 4 Cu atoms, by the substrate"], "slab": "The slab was cut from the bulk crystal, and its lowest 48 atoms are held. Its cell has 96 atoms.", "method": "Plane-wave PAW DFT, with a dipole correction, a 3×3 k-mesh and 0.15 eV of Gaussian smearing, from which the energies are extrapolated to none. r²SCAN+rVV10 (cutoff 450 eV) chose the structures. RPBE (420 eV) and PBEsol (420 eV) relaxed those again wherever they give a value, with no wider search. Each of these has its own lattice constant. In the DFT code each final energy had a search for lower electronic states with collinear spins, which doesn't try every magnetic order. There is no spin–orbit, zero-point or thermal term, and no vibrations were calculated. The free atom is in each method's lowest state, which needn't be the real atom's.", "search": "The learned potentials PET-MAD-S v1.6.0 and PET-OMat-S v1.0.0 (with D3) relaxed 200 random, grown and altered starts, and any that split or came within 4.3 Å of its periodic image was dropped. r²SCAN+rVV10 at 450 eV on a 2×2 k-mesh shifted off Γ began to relax 11 of their low structures, and went on with 5, of which 2 had the full settings. A potential also chose some of the relaxations' steps, but every structure here ends on DFT's own forces (at most 0.06 eV/Å, or 0.08 in the other relaxed methods).", "definitions": "A cluster is heaped if an atom sits on top of others, or stands over 1.2 Å above one and clearly further from the slab, so an upright one counts. Any other is called flat, and can be tilted, puckered or even three-dimensional. Either may be a saddle. One under which a bond of the slab has parted counts apart, as reacted. Reactions, alloying and defects weren't searched for. But for their difference, the energies are of the lower of flat and heaped, and a positive binding is a gain.", "known_errors": "This method missed our own marks against measurements. In r²SCAN+rVV10, dimers' binding on metals had a median error of 47% (0.09 eV; always guessing the measured median gives 34%), too strong in 6 of 14, with the right sign in 10 of 11 changes over 0.1 eV. Lone atoms' binding, nearly all on metals, had a median error of 26% (0.53 eV; always guessing the measured median gives 15%), too strong in 21 of 26, with the right sign in 48 of 62 changes over 0.1 eV. Whether the flat cluster of six is the lower gave the observed wetting in 50 of 59 pairs, and wrongly said 'wets' in 9 and 'does not wet' in 0, while guessing that metals alone are wetted gets 50. No nitride, silica or passivated face was among these. A search of twice the effort from another seed, on 25 random pairs of this sort, ended over 0.1 eV lower for 8 of 129 structures and as much higher for 1 (by at most 1.2 eV, or 11% of that one's binding against free atoms). It found 6 forms that the first hadn't, and missed 3. With a denser mesh (and a metal one layer thicker) or a wider sheet, the binding per atom of 12 clusters of four against free atoms moved by at most 0.09 eV (2%). Heaped less flat moved by at most 0.11 eV (10% of its mean size), but for one case whose new search missed the lowest heap, by 2.0 eV.", "energies_eV": {"heaped less flat, for the whole cluster (positive if flat is lower)": {"r²SCAN+rVV10": 1.35, "RPBE": 1.04, "PBEsol": 1.32}, "binding per atom, against lone adatoms": {"r²SCAN+rVV10": 0.22, "RPBE": 0.13, "PBEsol": 0.22}, "binding of the last atom, against a lone adatom": {"r²SCAN+rVV10": 0.38, "RPBE": 0.2, "PBEsol": 0.39}, "energy per atom over the bulk metal": {"r²SCAN+rVV10": -0.01, "RPBE": -0.16, "PBEsol": -0.02}, "binding per atom, against free atoms": {"r²SCAN+rVV10": 4.14, "RPBE": 3.2, "PBEsol": 4.1}, "binding against two clusters, of 2 and 2 atoms": {"r²SCAN+rVV10": 0.41, "RPBE": 0.24, "PBEsol": 0.43}}, "agreement_on_the_sign": {"heaped less flat, for the whole cluster (positive if flat is lower)": "all 3 methods agree", "binding per atom, against lone adatoms": "all 3 methods agree"}, "structures_in_r²SCAN+rVV10": {"surface_cell_ang": [[10.95, -7.74], [7.3, 10.33]], "flat": {"shape": "planar", "raised_atoms": 0, "distances_between_neighbours_ang": [2.54, 2.54, 2.54, 2.54, 3.02], "each_atom's_nearest_in_the_slab_ang": ["W 2.44, W 2.60", "W 2.52, W 2.52, W 2.77", "W 2.44, W 2.60", "W 2.51, W 2.52, W 2.77"], "heights_over_the_clean_slab's_highest_atom_but_H_ang": [1.95, 1.9, 1.95, 1.9], "largest_move_of_a_slab_atom_but_H_ang": 0.09, "bader_charge_e": -0.86, "atoms'_Hirshfeld_moments_muB": [0.0, 0.0, 0.0, 0.0], "moment_of_the_cell_muB": 0.0, "work_function_eV": 4.68, "binding_within_the_cluster_lifted_off_and_frozen_eV": 5.61, "binding_of_that_frozen_cluster_to_the_slab_eV": 10.97, "distance_to_its_periodic_image_ang": 9.3, "atoms_from_its_middle_ang": ["Cu -0.87 -1.23 0.02", "Cu -1.67 1.18 -0.02", "Cu 0.87 1.23 0.02", "Cu 1.67 -1.18 -0.02"], "nearest_slab_atoms_ang": ["W 0.00 0.00 -1.89", "W 0.86 -2.65 -1.90", "W 2.79 0.07 -1.90", "W -2.80 -0.07 -1.90", "W -0.87 2.66 -1.90", "W 1.86 2.64 -1.92", "W -1.87 -2.64 -1.92", "W 3.61 -2.55 -1.88", "W -3.62 2.56 -1.88"]}, "heaped": {"shape": "three-dimensional", "raised_atoms": 1, "distances_between_neighbours_ang": [2.36, 2.36, 2.37, 2.56, 2.56, 3.12], "each_atom's_nearest_in_the_slab_ang": ["W 2.50, W 2.55, W 2.82", "W 2.54, W 2.54, W 2.90", "W 2.50, W 2.55, W 2.82", "W 3.71"], "heights_over_the_clean_slab's_highest_atom_but_H_ang": [1.95, 1.93, 1.95, 3.67], "largest_move_of_a_slab_atom_but_H_ang": 0.09, "bader_charge_e": -0.65, "atoms'_Hirshfeld_moments_muB": [0.0, 0.0, 0.0, 0.0], "moment_of_the_cell_muB": 0.0, "work_function_eV": 4.59, "binding_within_the_cluster_lifted_off_and_frozen_eV": 5.77, "binding_of_that_frozen_cluster_to_the_slab_eV": 9.46, "distance_to_its_periodic_image_ang": 9.5, "atoms_from_its_middle_ang": ["Cu 0.40 1.63 -0.43", "Cu 1.16 -0.82 -0.44", "Cu -1.40 -0.92 -0.43", "Cu -0.16 0.11 1.30"], "nearest_slab_atoms_ang": ["W -0.66 0.47 -2.37", "W 0.22 -2.20 -2.35", "W 2.15 0.53 -2.35", "W 1.20 3.09 -2.36", "W -2.51 -2.16 -2.36", "W 2.96 -2.10 -2.31", "W -1.54 3.04 -2.33", "W -3.38 0.44 -2.33"]}}, "lone_adatom": {"binding_against_the_free_atom_eV": {"r²SCAN+rVV10": 3.93, "RPBE": 3.07, "PBEsol": 3.88}, "in_r²SCAN+rVV10": {"each_atom's_nearest_in_the_slab_ang": ["W 2.49, W 2.49, W 2.87"], "heights_over_the_clean_slab's_highest_atom_but_H_ang": [1.89], "largest_move_of_a_slab_atom_but_H_ang": 0.05, "bader_charge_e": -0.23, "atoms'_Hirshfeld_moments_muB": [0.0], "moment_of_the_cell_muB": 0.0, "work_function_eV": 4.82}}, "free_atom's_unpaired_electrons": {"r²SCAN+rVV10": 1.0, "RPBE": 1.0, "PBEsol": 1.0}, "bulk_metal_cohesive_energy_eV": {"r²SCAN+rVV10": 4.14, "RPBE": 3.04, "PBEsol": 4.08}, "clean_slab_in_r²SCAN+rVV10": {"work_function_eV": 4.98}, "other_runs": "Those of the lone adatom, the clean slab and the other references are in this pair's record of two atoms, and each smaller cluster's in its own.", "run_times": ["search for a cluster's structures on the learned potential PET-MAD-S v1.6.0 (100 atoms): 252 s on 8 vCPUs (AMD EPYC).", "search for a cluster's structures on the learned potential PET-OMat-S v1.0.0 (100 atoms): 288 s on 8 vCPUs (AMD EPYC).", "r²SCAN+rVV10 points of a first look at a cluster (first steps chosen on PET-MAD-S v1.6.0, corrected to them), in the DFT code, 6 runs (100 atoms): 138 to 180 s each on 8 vCPUs (AMD EPYC).", "r²SCAN+rVV10 points of a first look at a cluster (first steps chosen on PET-OMat-S v1.0.0, corrected to them), in the DFT code, 5 runs (100 atoms): 147 to 188 s each on 8 vCPUs (AMD EPYC).", "r²SCAN+rVV10 points that relax a cluster, with the search for lower states (first steps chosen on PET-MAD-S v1.6.0, corrected to them), in the DFT code (100 atoms): 442 s on 32 vCPUs (AMD EPYC).", "r²SCAN+rVV10 points that relax a cluster, with the search for lower states (first steps chosen on PET-OMat-S v1.0.0, corrected to them), in the DFT code (100 atoms): 435 s on 32 vCPUs (AMD EPYC).", "RPBE points that relax a cluster, with the search for lower states (first steps chosen on PET-MAD-S v1.6.0, corrected to them), in the DFT code (100 atoms): 193 s on 32 vCPUs (AMD EPYC).", "PBEsol points that relax a cluster, with the search for lower states (first steps chosen on PET-MAD-S v1.6.0, corrected to them), in the DFT code (100 atoms): 152 s on 32 vCPUs (AMD EPYC).", "r²SCAN+rVV10 single points of a cluster lifted off its slab, with the search for lower states, in the DFT code, 2 runs (4 atoms): 65 s each on 8 vCPUs (AMD EPYC).", "RPBE points that relax a cluster, with the search for lower states (first steps chosen on PET-OMat-S v1.0.0, corrected to them), in the DFT code (100 atoms): 202 s on 32 vCPUs (AMD EPYC).", "PBEsol points that relax a cluster, with the search for lower states (first steps chosen on PET-OMat-S v1.0.0, corrected to them), in the DFT code (100 atoms): 182 s on 32 vCPUs (AMD EPYC)."]}